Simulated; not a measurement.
{"formula": "Cm2Tc2O7", "space_group": "Fd-3m", "property": "magnetic ground state among collinear orders", "method": {"name": "r²SCAN", "program": "dft", "known_error": "On compounds of Ce, Yb and the actinides in our tests, it told rightly whether a magnet has a net moment or is an antiferromagnet in 29 of 41, and gave moments to 30 of 43 that have no magnetic order."}, "notes": ["The moments are spins alone, and a site's is that within a sphere whose radius is about 0.4 of its atom's shortest bond. That holds only a third to three quarters of a 4d or 5d ion's spin.", "A label such as O2 counts that element's sites, in the structure's order.", "The values with spin–orbit coupling rest on a further run, with no atom moved and the spins started along c. All the others leave it out.", "Nearly all the compounds of Cm from which the hull is built are copies of like elements' compounds, so a missing competing phase is likelier than usual.", "The fillings of the 5f orbitals in these states weren't compared, so some of the difference between them may not be a coupling of the spins."], "caution": "Some of these results are doubtful; see the notes after them.", "structure": {"origin_choice": 2, "cell": {"a": 10.408}, "sites": [["Cm", "16c", 0, 0, 0], ["Tc", "16d", 0.5, 0.5, 0.5], ["O", "8a", 0.125, 0.125, 0.125], ["O", "48f", 0.4191, 0.125, 0.125]], "relaxed_in": "r²SCAN", "starting_structure": "a guess, made by putting other elements into another crystal's structure, with its cell estimated from like compounds, by learned potentials and a fit to DFT's volumes"}, "values": {"magnetic_order": "antiferromagnetic", "kind_of_order_is_decided_in_this_method": true, "net_moment_μB_per_formula_unit": 0.0, "site_moments_μB": {"Cm": [6.29, -6.29], "Tc": [1.7, -1.7], "O2": [0.09, -0.09, 0.0]}, "with_spin_orbit": {"sizes_of_spin_moments_μB": {"Cm": 6.11, "Tc": 1.7}}, "without_it_on_the_same_k_points": {"sizes_of_spin_moments_μB": {"Cm": 6.29, "Tc": 1.7}}, "list_of_orders": [{"order": "the ground state's order (spins opposed in 2/3 of the Cm–Cm pairs at 3.69 Å, 1/3 of the Cm–Tc pairs at 3.69 Å, 2/3 of the Tc–Tc pairs at 3.69 Å and 2/3 of the Cm–Tc pairs at 5.21 Å)", "energy_meV_per_magnetic_atom": -37}, {"order": "spins opposed in 2/3 of the Cm–Cm pairs at 3.69 Å, 2/3 of the Cm–Tc pairs at 3.69 Å, 2/3 of the Tc–Tc pairs at 3.69 Å and 1/3 of the Cm–Tc pairs at 5.21 Å", "energy_meV_per_magnetic_atom": -35}, {"order": "spins opposed in 2/3 of the Cm–Cm pairs at 3.69 Å, 1/3 of the Cm–Tc pairs at 3.69 Å, 2/3 of the Tc–Tc pairs at 3.69 Å and all of the Cm–Tc pairs at 5.21 Å", "energy_meV_per_magnetic_atom": -33}, {"order": "parallel spins", "energy_meV_per_magnetic_atom": 0}, {"order": "Cm opposed to Tc (spins opposed in none of the Cm–Cm pairs at 3.69 Å, all of the Cm–Tc pairs at 3.69 Å, none of the Tc–Tc pairs at 3.69 Å and all of the Cm–Tc pairs at 5.21 Å)", "energy_meV_per_magnetic_atom": 1.0}]}, "ground_state": {"method": "r²SCAN", "program": "dft", "energy_above_hull_meV_per_atom": 0}, "notes_on_the_results": {"notes": ["By their coarse meshes of k-points, the list's energies can be several meV off.", "Spins are opposed in 2/3 of the Cm–Cm pairs at 3.68 Å and in 1/3 of the Cm–Tc pairs at 3.68 Å.", "This is the lowest state found from 23 collinear starts. The list's distances and energies, per Cm or Tc atom, are from rougher runs with fewer k-points, on the structure relaxed from parallel spins. With the two compared states relaxed and with the full k-points, this state lies 40 meV per Cm or Tc atom below parallel spins. The list leaves out further states, from −33 up.", "In its magnetic order, a distortion shifts atoms by up to 0.03 Å, which is averaged out in the structure that is given. Before that averaging, Cm has 8 O at 2.25 to 2.57 Å.", "Without a U, the gap in r²SCAN of a compound with moments on an open d shell can be several times too narrow."]}}